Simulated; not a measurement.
{"property": "how strain changes a point defect's energies", "host": "wurtzite GaN", "formula": "GaN", "defect": "B on a site of Ga paired with Cd on a site of Ga", "symbol": "B_Ga–Cd_Ga", "method": "Plane-wave PAW DFT, in a supercell of 300 sites with one k-point at Γ, Gaussian smearing of 0.01 eV and no symmetry, at 0 K and without vibrations, dispersion or spin–orbit coupling. Each charge starts from its own lowest site, structure and spin, which a search of many sites, rebonded shapes and random moves had found in r²SCAN and HSE06, without strain and with an older build. HSE06 relaxed the atoms to 0.005 eV/Å without strain, and to 0.01 at each strain of the series. DD-r²SCAN, r²SCAN and HSEsol each moved the atoms again, without strain. Each method has its own lattice and elastic constants, and its cutoff's middle is 510 eV in HSE06, 570 eV in DD-r²SCAN, 570 eV in r²SCAN and 570 eV in HSEsol. DD-r²SCAN is a dielectric-dependent global hybrid on r²SCAN, whose 18.4% of exact exchange is the inverse of r²SCAN's optical permittivity. G₀W₀ gives only the slope of the host's gap, on r²SCAN's orbitals and lattice and among 6×6×2 k-points, and warned that its gap or screening isn't converged. Each relaxed cell was searched for lower electronic states, with an open shell's net spin held. A strained one starts from the unstrained structure and magnetic order, so another form may come lower under strain. Dipoles come from the stress less the perfect supercell's, averaged over the defect's own symmetry. Charged formation energies have Kumagai and Oba's correction, with r²SCAN's static permittivity and its slope in the strain. Their dipoles take the band edge's own slope, in place of the program's estimated offset.", "known_error": "Against measurements, and as a share of their mean size, HSE06 missed the volumes of 12 dopants in Si, Ge, GaAs and diamond by 20% on average, the pressure shifts of 16 levels in Si, Ge, GaAs and InP by 19%, and the traceless dipoles of 6 defects in Si and diamond by 26%, with every clear sign right. Most of those levels' shifts are largely the band's own. No other host was checked, and so no oxide or nitride.", "definitions": "Strain and stress are positive in tension. The conventional cell's a lies along x and its b in the plane of x and y, and tensors are listed as xx, yy, zz, yz, xz and xy. The elastic dipole is minus the formation energy's slope in the strain, with the atoms' chemical potentials fixed. The relaxation volume is that energy's slope in the pressure, where 1 Å³ is 6.24 meV/GPa. It's the crystal's change of volume at a fixed number of sites. An atom's listed neighbours are only its nearest, and may leave out bonds that are over about a tenth longer. A charged defect's values depend on where its electrons go, and have the Fermi level tied to the valence band's top unless they name the conduction band. Where a strain splits either edge, dipoles and slopes take its mean, while the series takes the highest valence state and the lowest conduction one. Under biaxial strain the crystal is a film on the named plane with a free face, and under uniaxial stress a bar along the named direction with free sides, both by linear elasticity. Slopes are for the printed orientation under each equivalent plane or direction. The series takes at each sign the one that lowers the energy most, as if the defect could turn. Each charge is oriented and turned by itself, so the difference of two charges' printed slopes needn't be a level's. The values hold only for the printed form and its copies under the host's symmetry. Any form on an unlike site or along an unlike bond (basal instead of along c, or the reverse) wasn't strained, though it can lie close in energy and have slopes of the other sign.", "notes": ["By the search it can also take the charge +1, at which it wasn't strained.", "r²SCAN has no value for the charge 0, since its spin was shared out differently."], "host_crystal": {"space_group": "P6_3mc", "a_b_c_Å": {"HSE06": [3.185, 3.185, 5.178], "DD-r²SCAN": [3.171, 3.171, 5.157], "r²SCAN": [3.184, 3.184, 5.184], "HSEsol": [3.162, 3.162, 5.143]}, "volume_per_atom_Å3": {"HSE06": 11.37, "DD-r²SCAN": 11.23, "r²SCAN": 11.38, "HSEsol": 11.13}, "bulk_modulus_GPa": {"HSE06": 199, "DD-r²SCAN": 209, "r²SCAN": 196, "HSEsol": 210}, "elastic_constants_in_HSE06_GPa": {"C11": 368, "C12": 134, "C13": 96, "C33": 402, "C44": 101, "C66": 117}, "band_gap_eV": {"HSE06": 3.22, "DD-r²SCAN": 3.81, "r²SCAN": 2.37, "HSEsol": 3.33}, "gap_under_pressure_meV_per_GPa": {"HSE06": 38.6, "DD-r²SCAN": 37.6, "r²SCAN": 35.7, "HSEsol": 36.7, "G₀W₀": 46.2}, "dipole_to_add_per_unit_charge_for_the_conduction_band_in_HSE06_eV": [5.9, 5.9, 11.2, 0.0, 0.0, 0.0]}, "states": [{"charge": 0, "net_spin_μB": 1, "structure_in_HSE06": {"point_group_within_0.04_Å": "1", "in_words": "One Cd has 3 N at 2.14 to 2.15 Å and 1 N at 2.35 Å, and lies on a site of Ga, which in the perfect crystal has 4 neighbours at a mean 1.95 Å. One B has 4 N at 1.61 to 1.66 Å, and lies on a site of Ga, which in the perfect crystal has 4 neighbours at a mean 1.95 Å. The host's other largest moves are N by 0.49 Å. The largest moments, in μB, are 0.56 on N.", "nearest_atoms_Å": ["Cd 0.81 1.42 -0.01", "B -0.81 -1.42 0.01", "N -0.99 0.05 -0.62", "N 0.56 -2.15 -0.55", "N -2.17 -2.16 -0.56", "N -0.80 -1.37 1.67", "N 0.79 3.45 -0.72", "N 2.54 0.39 -0.72", "N 0.78 1.40 2.14"]}, "Bader_charges_and_volumes_in_HSE06": "Cd +1.02 e and 15.4 Å³; B +2.19 e and 2.0 Å³; the perfect host's Ga +1.69 e and 9.1 Å³; the perfect host's N -1.69 e and 13.7 Å³", "elastic_dipole_eV": {"HSE06": [-7.7, -3.6, -5.5, -0.3, -1.0, 0.3], "DD-r²SCAN": [-7.4, -3.2, -5.2, -0.3, -1.0, 0.3], "HSEsol": [-8.4, -4.1, -5.9, -0.2, -1.0, 0.3]}, "relaxation_volume_Å3": {"HSE06": -4.5, "DD-r²SCAN": -4.0, "HSEsol": -4.7}, "slopes_of_the_formation_energy": {"meV_per_%_of_biaxial_strain": {"(0 0 1)": {"HSE06": 87, "DD-r²SCAN": 80, "HSEsol": 96}}, "meV_per_%_of_strain_under_uniaxial_stress": {"[1 0 0]": {"HSE06": 57, "DD-r²SCAN": 55, "HSEsol": 61}, "[1 1 0]": {"HSE06": 12, "DD-r²SCAN": 9, "HSEsol": 14}, "[0 1 0]": {"HSE06": 20, "DD-r²SCAN": 17, "HSEsol": 21}}}}, {"charge": -1, "net_spin_μB": 0, "structure_in_HSE06": {"point_group_within_0.1_Å": "1", "in_words": "One Cd has 4 N at 2.18 to 2.21 Å, and lies on a site of Ga, which in the perfect crystal has 4 neighbours at a mean 1.95 Å. One B has 4 N at 1.57 to 1.71 Å, and lies on a site of Ga, which in the perfect crystal has 4 neighbours at a mean 1.95 Å. The host's other largest moves are N by 0.43 Å.", "nearest_atoms_Å": ["Cd 0.80 1.36 0.01", "B -0.80 -1.36 -0.01", "N -0.91 0.10 -0.59", "N -2.13 -2.19 -0.53", "N 0.61 -2.14 -0.54", "N -0.76 -1.35 1.70", "N 0.85 1.41 2.19", "N 2.62 0.40 -0.69", "N 0.85 3.43 -0.68"]}, "Bader_charges_and_volumes_in_HSE06": "Cd +1.01 e and 15.2 Å³; B +2.18 e and 2.1 Å³", "elastic_dipole_eV": {"HSE06": [-7.5, -6.1, -5.1, 0.4, -0.4, 1.6], "DD-r²SCAN": [-7.2, -5.9, -4.8, 0.4, -0.4, 1.7], "r²SCAN": [-7.3, -5.9, -4.7, 0.4, -0.4, 1.7], "HSEsol": [-7.8, -6.5, -5.3, 0.3, -0.4, 1.6]}, "relaxation_volume_Å3": {"HSE06": -5.0, "DD-r²SCAN": -4.6, "r²SCAN": -4.9, "HSEsol": -5.0}, "relaxation_volume_with_the_Fermi_level_at_the_conduction_band_Å3": {"HSE06": -11.2, "DD-r²SCAN": -10.6, "r²SCAN": -10.6, "HSEsol": -10.9}, "slopes_of_the_formation_energy": {"meV_per_%_of_biaxial_strain": {"(0 0 1)": {"HSE06": 111, "DD-r²SCAN": 108, "r²SCAN": 110, "HSEsol": 116}}, "meV_per_%_of_strain_under_uniaxial_stress": {"[1 0 0]": {"HSE06": 47, "DD-r²SCAN": 45, "r²SCAN": 46, "HSEsol": 48}, "[1 1 0]": {"HSE06": 15, "DD-r²SCAN": 12, "r²SCAN": 14, "HSEsol": 15}, "[0 1 0]": {"HSE06": 52, "DD-r²SCAN": 51, "r²SCAN": 52, "HSEsol": 53}}}}], "levels": [{"transition": "(0/-1)", "above_the_valence_band_eV": {"HSE06": 0.64, "DD-r²SCAN": 0.89, "HSEsol": 0.59}, "growth_of_its_distance_from_the_valence_band_meV_per_GPa": {"HSE06": -3, "DD-r²SCAN": -3, "HSEsol": -2}, "growth_of_its_distance_from_the_conduction_band_meV_per_GPa": {"HSE06": 42, "DD-r²SCAN": 41, "HSEsol": 39}}], "agreement_of_the_methods": "Each of the defect's volumes and slopes has 3 to 4 methods. Of the 12 that aren't close to zero, they agree on every sign, and their range is a median 10% of the largest size.", "series_in_HSE06": {"hydrostatic_pressure": {"volume_change_%": [-1.5, 0.0, 1.5], "pressure_GPa": [3.09, 0.0, -2.88], "band_gap_eV": [3.341, 3.225, 3.11], "charge_0": {"change_in_formation_energy_meV": [-88, 0, 80], "mean_distance_from_Cd_to_its_4_nearest_N_Å": [2.182, 2.196, 2.21], "mean_distance_from_B_to_its_4_nearest_N_Å": [1.635, 1.643, 1.651]}, "charge_-1": {"change_in_formation_energy_meV": [-98, 0, 90], "mean_distance_from_Cd_to_its_4_nearest_N_Å": [2.177, 2.189, 2.2], "mean_distance_from_B_to_its_4_nearest_N_Å": [1.649, 1.658, 1.668]}, "(0/-1)_above_the_valence_band_eV": [0.633, 0.642, 0.652]}, "biaxial_strain_on_(0 0 1)": {"strain_%": [-2.0, -1.0, 0.0, 1.0, 2.0], "stress_GPa": [-9.77, -4.71, 0.0, 4.37, 8.4], "volume_change_per_unit_strain": 1.52, "band_gap_eV": [3.321, 3.282, 3.225, 3.094, 2.944], "rise_of_the_valence_top_beyond_its_mean_slope_meV": [15, 4, 0, 62, 137], "charge_0": {"change_in_formation_energy_meV": [-218, -98, 0, 76, 131], "mean_distance_from_Cd_to_its_4_nearest_N_Å": [2.164, 2.18, 2.196, 2.213, 2.232], "mean_distance_from_B_to_its_4_nearest_N_Å": [1.629, 1.636, 1.643, 1.651, 1.658]}, "charge_-1": {"change_in_formation_energy_meV": [-265, -122, 0, 43, 60], "mean_distance_from_Cd_to_its_4_nearest_N_Å": [2.163, 2.175, 2.189, 2.202, 2.216], "mean_distance_from_B_to_its_4_nearest_N_Å": [1.642, 1.65, 1.658, 1.667, 1.677]}, "(0/-1)_above_the_valence_band_eV": [0.595, 0.618, 0.642, 0.609, 0.571]}, "uniaxial_stress_along_[1 0 0]_unless_another_is_named": {"strain_%": [-1.0, 0.0, 1.0], "stress_GPa": [-3.15, 0.0, 3.02], "volume_change_per_unit_strain": 0.52, "band_gap_eV": [3.206, 3.225, 3.166], "rise_of_the_valence_top_beyond_its_mean_slope_meV": [39, 0, 36], "charge_0": {"direction": ["[1 0 0]", null, "[1 1 0]"], "change_in_formation_energy_meV": [-63, 0, 8], "mean_distance_from_Cd_to_its_4_nearest_N_Å": [2.19, 2.196, 2.203], "mean_distance_from_B_to_its_4_nearest_N_Å": [1.641, 1.643, 1.645]}, "charge_-1": {"direction": ["[0 1 0]", null, "[1 1 0]"], "change_in_formation_energy_meV": [-93, 0, -22], "mean_distance_from_Cd_to_its_4_nearest_N_Å": [2.185, 2.189, 2.194], "mean_distance_from_B_to_its_4_nearest_N_Å": [1.655, 1.658, 1.66]}, "(0/-1)_above_the_valence_band_eV": [0.612, 0.642, 0.612]}}, "run_times": ["HSE06 relaxation and search for lower states of the perfect supercell, in the DFT code (300 atoms): 44 s on one H100.", "HSE06 relaxation and search for lower states, in the DFT code, 2 runs (300 atoms): 48 to 50 s each on one H100.", "HSE06 relaxations and searches for lower states under strain of the perfect supercell, in the DFT code, 5 runs (300 atoms): 83 to 145 s each on one H200.", "HSE06 relaxations and searches for lower states under strain, in the DFT code, 2 runs (300 atoms): 345 to 349 s each on one H100.", "DD-r²SCAN relaxation and search for lower states of the perfect supercell, in the DFT code (300 atoms): 58 s on one H200.", "DD-r²SCAN relaxation and search for lower states, in the DFT code, 2 runs (300 atoms): 67 s each on one H100.", "r²SCAN relaxation and search for lower states of the perfect supercell, in the DFT code (300 atoms): 103 s on 32 vCPUs (AMD EPYC).", "r²SCAN relaxation and search for lower states, in the DFT code, 2 runs (300 atoms): 154 to 379 s each on 32 vCPUs (AMD EPYC 9755, Intel Xeon 6975P-C).", "HSEsol relaxation and search for lower states of the perfect supercell, in the DFT code (300 atoms): 53 s on one H200.", "HSEsol relaxation and search for lower states, in the DFT code, 2 runs (300 atoms): 66 to 67 s each on one H100."]}